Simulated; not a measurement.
{"film": "amorphous In–Ga–Zn oxide (In:Ga:Zn = 5:1:3)", "defect": "one added F", "series": "Added F atoms in amorphous In–Ga–Zn oxide (In:Ga:Zn = 5:1:3), from site to site", "method": "Plane-wave PAW DFT in our DFT code, at the one k-point (¼, ¼, ¼) and at the film's own fixed lattice. r²SCAN found the structures, with the middle of a smooth cutoff at 330 eV in the searches and then at 540 eV. HSE06, DD-PBE0 and HISS are single points at those structures, at 510 eV. DD-PBE0 has 1/ε∞ = 0.255 of exact exchange, by the film's calculated ε∞, and HISS is a double range-separated hybrid. An even number of electrons was relaxed without spin, and then tested for a lower magnetic state in r²SCAN, but not in the hybrids. \"HSE06, relaxed\" is no single point, but has each structure converged again in HSE06. At each charge DFT relaxed starting structures about the site. Where a first round of those gave a form of the wanted sort, with an even number of electrons, a learned potential proposed more. The lowest form of that sort was taken, which needn't be the lowest in the cell. Where hops were searched, it then settled, step by step, into any lower minimum that it reaches with its charge kept, either over less than 0.2 eV or, if that minimum is no hop away, by a way no higher than its lowest hop. The film wasn't annealed about it. Only the ion F⁻ was searched, between the film's atoms or in the place of an O that it pushes out. The first starts lay within about 3.5 Å of the chosen O, and were followed wherever they relaxed to. A hop moves the defect by over 1.5 Å, or changes which anions are bonded to each other. It keeps its charge all the way, and in r²SCAN has a barrier back of at least 0.15 eV. Ways on which the charge leaves for a band weren't aimed at, and don't count. A move of under 2.5 Å counts only if the ion both loses a metal and gains one. Changing places with an O was hardly searched. A hop may only cross the void that it's in, and leaving that can take several times as much, so the lowest doesn't show how mobile it is. A hop's barrier is r²SCAN's highest saddle over the start, with no zero-point energy or correction for images. Where it has several, those within 0.1 eV of that one were tested too, and some lower ones, as where its prefactor is large. Its rate adds the waiting time over any of them that lengthens the wait by a quarter or more in some method. An untested one may still be the slowest. A rate is along that one way, and counts no time in any minimum but the start. A hop's end may fall further. A single hop may be undone, so these aren't the activation energies of diffusion. Climbing-image nudged elastic bands (NEBs) ran towards the likeliest neighbouring minima. A saddle was sought at each hump, and any that converged was relaxed down both sides, until saddles, or NEBs with no hump, joined the two ends, or a few rounds had run. The lowest hops found are given, with each sort of end in turn. Rates are from harmonic transition-state theory with quantum modes and no thermal expansion, times Skodje and Truhlar's tunnelling factor for a parabolic barrier. A prefactor is one saddle's rate divided by exp(−barrier/kT), so it includes the zero-point energy, which the barrier leaves out. Every method's rate has r²SCAN's prefactor, in which any other mode within 15 cm⁻¹ of zero counts as 15. The modes are the whole cell's, at the lower cutoff. Structures and charges are r²SCAN's. A way that was still unjoined after a few rounds of NEBs was dropped, unless those put it under every joined hop, in which case more were run. In, Ga and Zn count as bonded to O, F or N within 2.65, 2.35 and 2.5 Å, and to Cl within 0.35 more. Two anions are bonded within 2.1 Å, or 2.3 with Cl. A metal's count of O leaves out an added O₂. Its bond to O is broken or made if it passes that length by 0.15 Å on both sides.", "film's_making": "The film is modelled by 6 cubic, periodic and stoichiometric cells of 168 atoms, with no surface and no hydrogen of their own. A learned potential cooled each from a melt, at 10 K/ps from 1,900 to 700 K, at no pressure. 2 more of this film's cells were dropped for beginning to crystallise. r²SCAN relaxed the cells to zero pressure, though a cube keeps a shear stress of about 1 GPa, and aged them: it put a vacancy (neutral, and +2) or a proton at each O, or a hydride beside each metal atom, relaxed, undid that and relaxed again, and kept any form that was over 0.04 eV lower with no O–O or metal–metal bond. A wider search can still find lower ones. A sputtered or ALD film isn't made so, and its structure may differ.", "known_errors": "At 14 sites of seven such defects in two compositions, r²SCAN's search was repeated with about twice the starts and paths. Two, of F and Cl in an O's place, found lower starts and hadn't ended. Of the others' 14 lowest barriers, eight stayed within 0.05 eV, and six fell, by 3 to 23%, so a lower hop is often missed. Converged again in cells four times as large, in r²SCAN at the lower cutoff, 13 barriers moved by 0.06 eV (root mean square; 4% of their mean), and one of them by about 20%. Another, which moves 26 atoms, didn't converge there. At the same structures, 94 r²SCAN barriers, none of them O₂'s, differed in VASP by 0.05 eV (root mean square; 4% of their mean), and the oxide ion's by 9%. Against the RPA at the same structures, 131 barriers of F, Cl, N₂ and the oxide ion differed by 8% in r²SCAN, 4% in HSE06, 5% in DD-PBE0 and 14% in HISS (root mean squares, over their mean of 1.3 eV). These defects' prefactors weren't tested, and nor was the harmonic approximation.", "lab_check": "We know of no measured barrier or rate that is surely this defect's, so these values are unchecked.", "cell": {"atoms": "In40 Ga8 Zn24 O96", "side_Å": 12.89, "film's_density_g/cm³": 6.31}, "site": "cell 1, site 108, an O that was chosen at random, apart from its cell's others", "charges": [{"charge": "−1", "start": {"it_is": "a fluoride ion", "its_anions": [{"atom": "F", "its_metals_(and_how_many_O_each_has)": "Ga at 2.10 Å (4 O), In at 2.33 Å (5 O), Zn at 2.35 Å (5 O), In at 2.48 Å (5 O)", "Bader_charge_e": -0.82}]}, "search": "63 relaxations at neighbouring places, 76 NEBs and 49 saddles, some of which may be the same", "hops": [{"hop": "F moves to another place", "its_move_Å": 2.46, "its_metals": {"kept": "In", "lost": "InGaZn", "gained": "In"}, "saddles_on_the_way": 2, "film's_change": {"furthest_move": "F by 2.46 Å", "move_over_0.5_Å": "1 F, 6 O and 1 Zn", "bonds_broken": "4 In–O", "bonds_made": "3 In–O and 1 Zn–O"}, "saddle": {"its_unstable_mode_moves_most": "F", "its_anions": [{"atom": "F", "its_metals_(and_how_many_O_each_has)": "Ga at 1.93 Å (4 O), In at 2.07 Å (5 O)", "Bader_charge_e": -0.8}], "atoms_within_3.5_Å_of_the_moving_F_xyz": "F 0.00 0.00 0.00; Ga 0.83 1.07 -1.37; In -0.27 -1.62 1.26; O 0.75 2.33 0.15; O 0.08 -0.32 -2.43; O 0.28 0.01 2.71; O -2.11 -0.50 1.65; O 0.56 -2.74 -0.57; Zn 1.62 -1.60 -1.77; Zn 0.88 1.77 2.12; In -3.02 0.77 0.16; O 2.53 0.34 -1.85; O 1.96 -1.88 1.73; O -2.09 2.22 -1.16", "imaginary_wavenumber_cm⁻¹": 84}, "end": {"it_is": "a fluoride ion", "its_anions": [{"atom": "F", "its_metals_(and_how_many_O_each_has)": "In at 2.13 Å (5 O), In at 2.19 Å (6 O)", "Bader_charge_e": -0.78}]}, "end_over_the_start_eV": {"r²SCAN": 0.49, "HSE06": 0.38, "DD-PBE0": 0.38, "HISS": 0.3, "HSE06, relaxed": 0.38}, "barrier_eV": {"r²SCAN": 0.66, "HSE06": 0.59, "DD-PBE0": 0.59, "HISS": 0.55, "HSE06, relaxed": 0.59}, "barrier's_range_across_methods": {"eV": 0.11, "percent_of_their_mean": 18}, "zero-point_change_eV": 0.02, "rates": {"100 °C": {"prefactor_THz": 0.68, "log10_of_the_rate_per_second": {"r²SCAN": 3.0, "HSE06": 3.9, "DD-PBE0": 3.9, "HISS": 4.4, "HSE06, relaxed": 3.8}, "range_in_decades": 1.4}, "250 °C": {"prefactor_THz": 0.77, "log10_of_the_rate_per_second": {"r²SCAN": 5.6, "HSE06": 6.2, "DD-PBE0": 6.2, "HISS": 6.6, "HSE06, relaxed": 6.2}, "range_in_decades": 1.0}, "400 °C": {"prefactor_THz": 0.82, "log10_of_the_rate_per_second": {"r²SCAN": 7.0, "HSE06": 7.5, "DD-PBE0": 7.5, "HISS": 7.8, "HSE06, relaxed": 7.5}, "range_in_decades": 0.8}}}, {"hop": "F moves to another place", "its_move_Å": 3.58, "its_metals": {"kept": "none", "lost": "In2GaZn", "gained": "InZn2"}, "saddles_on_the_way": 5, "film's_change": {"furthest_move": "F by 3.58 Å", "move_over_0.5_Å": "1 F, 9 O, 2 Zn, 1 Ga and 1 In", "bonds_broken": "10 In–O and 4 Zn–O", "bonds_made": "8 In–O and 3 Zn–O"}, "saddle": {"its_unstable_mode_moves_most": "F", "its_anions": [{"atom": "F", "its_metals_(and_how_many_O_each_has)": "Zn at 1.90 Å (3 O), Zn at 2.37 Å (4 O), Zn at 2.38 Å (4 O)", "Bader_charge_e": -0.81}], "atoms_within_3.5_Å_of_the_moving_F_xyz": "F 0.00 0.00 0.00; Zn 1.38 1.14 0.62; Zn -0.36 -0.50 -2.29; Zn -1.04 -2.14 -0.11; O -2.15 -0.68 -0.91; Ga -2.36 0.61 0.46; O 0.78 -2.51 0.98; O 1.95 0.52 2.32; O 0.59 2.93 0.74; O -0.43 -2.45 -1.92; In 1.00 -1.33 2.71; O -2.31 2.14 -0.67; O -1.96 1.80 1.89; O 2.64 1.91 -0.64; O 1.30 -0.19 -3.24", "imaginary_wavenumber_cm⁻¹": 123}, "end": {"it_is": "a fluoride ion", "its_anions": [{"atom": "F", "its_metals_(and_how_many_O_each_has)": "Zn at 2.02 Å (4 O), Zn at 2.03 Å (4 O), In at 2.37 Å (5 O)", "Bader_charge_e": -0.8}]}, "end_over_the_start_eV": {"r²SCAN": -0.01, "HSE06": -0.04, "DD-PBE0": -0.05, "HISS": -0.19, "HSE06, relaxed": -0.06}, "barrier_eV": {"r²SCAN": 1.07, "HSE06": 0.94, "DD-PBE0": 0.94, "HSE06, relaxed": 0.94}, "barrier's_range_across_methods": {"eV": 0.23, "percent_of_their_mean": 24}, "zero-point_change_eV": 0.05, "other_saddles_that_slow_it": [{"over_r²SCAN's_highest_eV": {"r²SCAN": -0.32, "HSE06": -0.1, "DD-PBE0": -0.1, "HISS": 0.1}, "imaginary_wavenumber_cm⁻¹": 133, "zero-point_change_eV": -0.02, "prefactor_THz": {"100 °C": 8.6, "250 °C": 8.3, "400 °C": 8.1}}], "rates": {"100 °C": {"prefactor_THz": 3.9, "log10_of_the_rate_per_second": {"r²SCAN": -1.8, "HSE06": -0.1, "DD-PBE0": -0.1, "HISS": 0.2, "HSE06, relaxed": -0.1}, "range_in_decades": 2.0}, "250 °C": {"prefactor_THz": 5.4, "log10_of_the_rate_per_second": {"r²SCAN": 2.4, "HSE06": 3.7, "DD-PBE0": 3.7, "HISS": 3.8, "HSE06, relaxed": 3.6}, "range_in_decades": 1.3}, "400 °C": {"prefactor_THz": 6.2, "log10_of_the_rate_per_second": {"r²SCAN": 4.8, "HSE06": 5.7, "DD-PBE0": 5.7, "HISS": 5.8, "HSE06, relaxed": 5.7}, "range_in_decades": 1.0}}, "notes": ["Its rates count the other saddle given too, while the barrier and the prefactor beside them are those of r²SCAN's highest alone. A height over it is from single points at both saddles, as the search left them, with spin tested only at a narrow gap. Relaxed HSE06 takes HSE06's.", "Much of the cell rearranges on the way, so its barrier and prefactor may depend strongly on the cell's size."]}], "barriers_of_the_other_hops_that_were_found,_in_r²SCAN_at_the_lower_cutoff_eV": [1.19, 2.04, 2.1, 2.23, 2.67], "notes": ["While its hops were searched, it settled 0.08 eV under the first search's lowest form, in r²SCAN, and they start from there.", "r²SCAN's search also met a minimum 0.28 eV under the start, with the defect 3.1 Å away and 11 of the atoms moved by over 0.5 Å."]}], "note_on_the_runs": "A run of rough relaxations has up to four, with the time of all and the steps of the longest.", "run_times": ["rough r²SCAN relaxations of a search, in our DFT code, 18 runs (169 atoms): 142 to 2,215 s each on 4 vCPUs (AMD EPYC, Intel Xeon).", "rough r²SCAN bands, with their saddles and descents, in our DFT code, 76 runs (169 atoms): 143 to 7,389 s each on 4 vCPUs (AMD EPYC, Intel Xeon).", "r²SCAN saddle search and single point, in our DFT code, 2 runs (169 atoms): 301 to 675 s each on 8 vCPUs (AMD EPYC, Intel Xeon).", "single points in HSE06, DD-PBE0, HISS, with the search for lower states, in our DFT code, 4 runs (169 atoms): 42 to 61 s each on one H100.", "HSE06 saddle search and single point, in our DFT code, 2 runs (169 atoms): 29 to 33 s each on one H100.", "r²SCAN relaxation and single point, in our DFT code, 2 runs (169 atoms): 747 to 759 s each on 8 vCPUs (Intel Xeon).", "HSE06 relaxation and single point, in our DFT code, 2 runs (169 atoms): 26 to 29 s each on one H100.", "the whole cell's rough r²SCAN force constants, by finite differences, in our DFT code, 5 runs (169 atoms): 200 to 234 s each on one H100.", "single points in r²SCAN, HSE06, DD-PBE0, HISS, with the search for lower states, in our DFT code, 3 runs (169 atoms): 43 to 68 s each on one H100."]}